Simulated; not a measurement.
{"film": "amorphous Ga₂O₃", "defect": "an added N₂ molecule", "series": "N₂ molecules in amorphous Ga₂O₃, from site to site", "method": "Plane-wave PAW DFT in our DFT code, at the one k-point (¼, ¼, ¼) and at the film's own fixed lattice. r²SCAN found the structures, with the middle of a smooth cutoff at 330 eV in the searches and then at 540 eV. HSE06, DD-PBE0 and HISS are single points at those structures, at 510 eV. DD-PBE0 has 1/ε∞ = 0.307 of exact exchange, by the film's calculated ε∞, and HISS is a double range-separated hybrid. An even number of electrons was relaxed without spin, and then tested for a lower magnetic state in r²SCAN, but not in the hybrids. \"HSE06, relaxed\" is no single point, but has each structure converged again in HSE06. At each charge DFT relaxed starting structures about the site. Where a first round of those gave a form of the wanted sort, with an even number of electrons, a learned potential proposed more. The lowest form of that sort was taken, which needn't be the lowest in the cell. Where hops were searched, it then settled, step by step, into any lower minimum that it reaches with its charge kept, either over less than 0.2 eV or, if that minimum is no hop away, by a way no higher than its lowest hop. The film wasn't annealed about it. Only whole, neutral N₂ was searched. The first starts lay within about 3.5 Å of the chosen O, and were followed wherever they relaxed to. No dispersion correction was added, which would lower a molecule's energy in the film. Its turning and rattling are treated as harmonic vibrations, which is crude in a wide void. A hop moves the defect by over 1.5 Å, or changes which anions are bonded to each other. It keeps its charge all the way, and in r²SCAN has a barrier back of at least 0.15 eV. Ways on which the charge leaves for a band weren't aimed at, and don't count. A hop may only cross the void that it's in, and leaving that can take several times as much, so the lowest doesn't show how mobile it is. It starts beside its cell's widest void, so the barriers to leaving that are probably higher than those between narrower places. A hop's barrier is r²SCAN's highest saddle over the start, with no zero-point energy or correction for images. Where it has several, those within 0.1 eV of that one were tested too, and some lower ones, as where its prefactor is large. Its rate adds the waiting time over any of them that lengthens the wait by a quarter or more in some method. An untested one may still be the slowest. A rate is along that one way, and counts no time in any minimum but the start. A hop's end may fall further. A single hop may be undone, so these aren't the activation energies of diffusion. Climbing-image nudged elastic bands (NEBs) ran towards the likeliest neighbouring minima. A saddle was sought at each hump, and any that converged was relaxed down both sides, until saddles, or NEBs with no hump, joined the two ends, or a few rounds had run. The lowest hops found are given, with each sort of end in turn. Rates are from harmonic transition-state theory with quantum modes and no thermal expansion, times Skodje and Truhlar's tunnelling factor for a parabolic barrier. A prefactor is one saddle's rate divided by exp(−barrier/kT), so it includes the zero-point energy, which the barrier leaves out. Every method's rate has r²SCAN's prefactor, in which any other mode within 15 cm⁻¹ of zero counts as 15. The modes are the whole cell's, at the lower cutoff. Structures and charges are r²SCAN's. A way that was still unjoined after a few rounds of NEBs was dropped, unless those put it under every joined hop, in which case more were run. In, Ga and Zn count as bonded to O, F or N within 2.65, 2.35 and 2.5 Å, and to Cl within 0.35 more. Two anions are bonded within 2.1 Å, or 2.3 with Cl. A metal's count of O leaves out an added O₂. Its bond to O is broken or made if it passes that length by 0.15 Å on both sides.", "film's_making": "The film is modelled by 8 cubic, periodic and stoichiometric cells of 180 atoms, with no surface and no hydrogen of their own. A learned potential cooled each from a melt, at 10 K/ps from 1,900 to 700 K, at no pressure. r²SCAN relaxed the cells to zero pressure, though a cube keeps a shear stress of about 1 GPa, and aged them: it put a vacancy (neutral, and +2) or a proton at each O, or a hydride beside each metal atom, relaxed, undid that and relaxed again, and kept any form that was over 0.04 eV lower with no O–O or metal–metal bond. A wider search can still find lower ones. A sputtered or ALD film isn't made so, and its structure may differ.", "known_errors": "At 14 sites of seven such defects in two compositions, r²SCAN's search was repeated with about twice the starts and paths. Two, of F and Cl in an O's place, found lower starts and hadn't ended. Of the others' 14 lowest barriers, eight stayed within 0.05 eV, and six fell, by 3 to 23%, so a lower hop is often missed. Converged again in cells four times as large, in r²SCAN at the lower cutoff, 13 barriers moved by 0.06 eV (root mean square; 4% of their mean), and one of them by about 20%. Another, which moves 26 atoms, didn't converge there. At the same structures, 94 r²SCAN barriers, none of them O₂'s, differed in VASP by 0.05 eV (root mean square; 4% of their mean), and the oxide ion's by 9%. Against the RPA at the same structures, 131 barriers of F, Cl, N₂ and the oxide ion differed by 8% in r²SCAN, 4% in HSE06, 5% in DD-PBE0 and 14% in HISS (root mean squares, over their mean of 1.3 eV). These defects' prefactors weren't tested, and nor was the harmonic approximation.", "lab_check": "We know of no measured barrier or rate that is surely this defect's, so these values are unchecked.", "cell": {"atoms": "Ga72 O108", "side_Å": 12.87, "film's_density_g/cm³": 5.26}, "site": "cell 5, site 94, an O that was chosen beside its cell's widest void", "charges": [{"charge": "0", "start": {"it_is": "an N₂ molecule", "bonds": ["N–N at 1.092 Å"], "its_anions": [{"atom": "N", "its_metals_(and_how_many_O_each_has)": "none", "Bader_charge_e": -0.02}, {"atom": "N", "its_metals_(and_how_many_O_each_has)": "none", "Bader_charge_e": -0.02}]}, "search": "12 relaxations at neighbouring places, 8 NEBs and 1 saddles, some of which may be the same", "hops": [{"hop": "N₂ moves to another place", "its_move_Å": 5.5, "saddles_on_the_way": 1, "film's_change": {"furthest_move": "N by 5.76 Å", "move_over_0.5_Å": "2 N and 1 O"}, "saddle": {"its_unstable_mode_moves_most": "N", "bonds": ["N–N at 1.102 Å"], "its_anions": [{"atom": "N", "its_metals_(and_how_many_O_each_has)": "Ga at 2.26 Å (4 O)", "Bader_charge_e": -0.14}, {"atom": "N", "its_metals_(and_how_many_O_each_has)": "none", "Bader_charge_e": 0.05}], "atoms_within_3.5_Å_of_the_moving_N_xyz": "N 0.00 0.00 0.00; N 0.03 -0.97 -0.52; O 0.18 0.96 -2.14; O 1.39 -1.17 1.64; O -2.33 0.69 -0.54; Ga -0.10 -2.21 1.37; Ga -1.60 0.47 -2.25; Ga 2.71 -0.83 0.43; O -1.95 -2.05 0.78; O 1.23 2.87 -0.18; Ga 1.61 -0.01 -2.80; O 2.74 -0.96 -1.52; O -2.28 -1.26 -2.06; Ga -3.18 -0.99 -0.42; Ga 0.17 2.82 -1.85; O 3.34 0.92 0.44", "imaginary_wavenumber_cm⁻¹": 109}, "end": {"it_is": "an N₂ molecule", "bonds": ["N–N at 1.094 Å"], "its_anions": [{"atom": "N", "its_metals_(and_how_many_O_each_has)": "none", "Bader_charge_e": -0.12}, {"atom": "N", "its_metals_(and_how_many_O_each_has)": "none", "Bader_charge_e": 0.04}]}, "end_over_the_start_eV": {"r²SCAN": 0.71, "HSE06": 0.78, "DD-PBE0": 0.77, "HISS": 0.78, "HSE06, relaxed": 0.78}, "barrier_eV": {"r²SCAN": 2.69, "HSE06": 2.84, "DD-PBE0": 2.88, "HISS": 3.0, "HSE06, relaxed": 2.85}, "barrier's_range_across_methods": {"eV": 0.31, "percent_of_their_mean": 11}, "zero-point_change_eV": -0.02, "rates": {"100 °C": {"prefactor_THz": 0.71, "log10_of_the_rate_per_second": {"r²SCAN": -24.5, "HSE06": -26.5, "DD-PBE0": -27.0, "HISS": -28.7, "HSE06, relaxed": -26.7}, "range_in_decades": 4.2}, "250 °C": {"prefactor_THz": 0.57, "log10_of_the_rate_per_second": {"r²SCAN": -14.2, "HSE06": -15.6, "DD-PBE0": -16.0, "HISS": -17.2, "HSE06, relaxed": -15.7}, "range_in_decades": 3.0}, "400 °C": {"prefactor_THz": 0.52, "log10_of_the_rate_per_second": {"r²SCAN": -8.4, "HSE06": -9.5, "DD-PBE0": -9.8, "HISS": -10.8, "HSE06, relaxed": -9.6}, "range_in_decades": 2.4}}}]}], "note_on_the_runs": "A run of rough relaxations has up to four, with the time of all and the steps of the longest.", "run_times": ["rough r²SCAN relaxations of a search, in our DFT code, 3 runs (182 atoms): 1,163 to 2,696 s each on 4 vCPUs (AMD EPYC, Intel Xeon).", "rough r²SCAN bands, with their saddles and descents, in our DFT code, 8 runs (182 atoms): 204 to 3,851 s each on 4 vCPUs (AMD EPYC, Intel Xeon).", "r²SCAN saddle search and single point, in our DFT code (182 atoms): 456 s on 8 vCPUs (Intel Xeon).", "single points in HSE06, DD-PBE0, HISS, with the search for lower states, in our DFT code, 2 runs (182 atoms): 37 to 63 s each on one H100.", "HSE06 saddle search and single point, in our DFT code (182 atoms): 31 s on one H100.", "r²SCAN relaxation and single point, in our DFT code (182 atoms): 530 s on 8 vCPUs (Intel Xeon).", "HSE06 relaxation and single point, in our DFT code (182 atoms): 22 s on one H100.", "the whole cell's rough r²SCAN force constants, by finite differences, in our DFT code, 2 runs (182 atoms): 279 to 324 s each on one H100."]}